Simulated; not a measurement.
{"property": "local vibrational modes of a defect", "host": "silicon", "formula": "Si", "defect": "C on a site of Si paired with an interstitial Ni", "symbol": "C_Si–Ni_i", "charge": "0", "space_group_of_the_host": "Fd-3m", "series": ["Local modes of C on a site of Si paired with another defect, in silicon", "Local modes of C_Si–Ni_i in silicon, by charge", "Local modes of C_Si–Ni_i(0) across hosts"], "method": "Every value is calculated by DFT, and not measured, in the plane-wave PAW program VASP 6.6.1, and is in the meta-GGA r²SCAN unless it's under another method's name. The cell has 216 sites, on the lattice of r²SCAN in our DFT code, with one mean-value k-point, a cutoff of 500 eV and the PAW files C_GW_new, Ni_pv and Si. Each run began with a rough one in PBEsol. The form and spin that it starts from were the lowest at this charge in HSE06, in a search of many sites, shapes and spins in our DFT code, on an earlier build, in which this charge is stable for some Fermi levels. That leaves out states whose carrier spreads into the host's bands. Such a search misses a lower form in about 4% of cases. r²SCAN relaxed that start, and moved the light atom (C#1) by ±0.02 Å along three axes. The other force constants began as the perfect supercell's in r²SCAN, with guessed springs for new bonds. Those that a local mode needs were then calculated, by further moves along it, until at least 95% of it lay along calculated moves. That analysis is by our own code. To compare methods, r²SCAN, the screened hybrid HSE06 and the GGAs PBEsol and RPBE were each set to relax the defect in a cell of 64 sites with one k-point, and to move it there along the highest of those modes, up to three (only the highest of a degenerate set), allowing for a small change in their shape. All keep that one lattice. Each method's own would change its values. There is no dispersion term, spin–orbit coupling, temperature or zero-point expansion of the lattice.", "lab_check": "For modes of heavier atoms, r²SCAN passed a check against 45 measured lines in semiconductors, with none in an oxide. It found no mode for one. Its harmonic values of the rest were 2.0% off on average and 9% at worst, and its changes between defects in one host were 8% off, with the right sign in 269 of the 270 that were over 3%. HSE06 was about 2% off, and PBEsol and RPBE 3 to 4% too low. Over both H and heavier atoms, 45 isotope shifts were 4.6% off. Most of the measured lines were read in abstracts, reviews and tables, and no mode in a gap of the host's bands was among them.", "known_error": "In four defects in silicon, a 2×2×2 k-mesh changed the local modes in this cell by at most 1.3%. But it changed the two of H beside Pt by 6% and 25%, and H beside Ag didn't converge on it, so a defect with a deep level and a soft bond can be much further off. Harder PAW files at 950 eV changed 115 defects' modes by 0.5% on average and 7% at most. Moving every atom changed three defects' by at most 0.2%. A mode near a band's edge can count as local in one cell and not in another, and one can be missed if it's weakly localised, above all in a gap, or if it lies mostly on a displaced neighbour. Under 1,000 cm⁻¹ HSE06's values, which come from its forces, are now and then rough. ", "definitions": "A local mode here lies outside the perfect crystal's phonon bands (over 1% above their top, or in a gap and 2.5% clear of them), and has at least 30% of its kinetic energy on the light atoms and their neighbours. The defect's other atoms may have modes of their own, which are given apart, and only where they were calculated and lie over 2% above the bands. The point group is that of the atoms within about 3 Å of the defect, to 0.05 Å. Modes that it makes degenerate are given as one, at their mean, since the cell's shape and its k-points can split them, and can lower the point group too. Wavenumbers are harmonic unless they're called anharmonic, and are for each element's commonest isotope. Whether a mode shows in infrared absorption or Raman scattering isn't calculated. A light atom's force constants and own wavenumbers are with every other atom held, along its three principal axes, and aren't lines of a spectrum. Its quartiles are those of the wavenumbers among which its kinetic energy along that axis is shared once all atoms move. Inside the host's bands these are rough, since they rest mostly on the perfect crystal's force constants, and are no sharp lines. A small v is a vacancy.", "notes": ["The partly guessed force constants suggest a further mode above the host's bands, on the defect's other atoms. It wasn't calculated, and may be false."], "structure_in_r²SCAN": {"shape": "One C lies on a 4-fold site of Si, with 4 Si at 2.00 to 2.02 Å. One Ni lies between the sites, with 7 Si at 2.26 to 2.88 Å. Those two atoms are 3.22 Å apart.", "point_group": "Cs", "atoms_Å": {"C#1": "0.000 0.000 0.000", "Si#2": "-1.146 1.140 -1.175", "Si#3": "1.167 1.171 1.124", "Si#4": "-1.174 -1.169 1.121", "Si#5": "1.119 -1.123 -1.250", "Ni#6": "-0.396 0.394 -3.170"}, "largest_force_left_eV/Å": 0.009}, "electrons_in_r²SCAN": {"net_spin_μB": 0, "least_gap_within_one_spin_at_the_k_point_eV": 0.96, "energies_of_other_net_spins_above_it_unrelaxed_with_64_sites_and_one_k_point_eV": {"2 μB": 0.95}}, "top_of_the_host's_phonon_bands_in_r²SCAN": "519 cm⁻¹, from the force constants of a perfect cell of 216 sites.", "local_modes": [{"r²SCAN_wavenumber_cm⁻¹": 614, "degeneracy": 1, "lies": "18% above the host's phonon bands", "shares_of_its_kinetic_energy": {"C#1": 0.81, "Si#3": 0.08, "Si#2": 0.05}, "moves_for_a_longest_of_1": {"C#1": "-0.59 -0.17 -0.79", "Si#2": "0.11 -0.06 0.12", "Si#3": "0.12 0.08 0.14", "Si#4": "0.06 0.02 0.07", "Si#5": "0.03 0.04 0.08"}, "changes_of_bonds_with_those_moves": {"C#1–Si#3": 1.09, "C#1–Si#2": -0.87, "C#1–Si#5": -0.31}, "direction_of_C#1's_move": "12° from a ⟨110⟩ direction", "isotopes_in_r²SCAN": [{"change": "¹³C in place of ¹²C at C#1", "wavenumber_cm⁻¹": 594, "shift_cm⁻¹": -19.5}], "by_method_with_64_sites_and_one_k_point_cm⁻¹": {"r²SCAN": 609, "HSE06": 626, "PBEsol": 622, "RPBE": 614}, "methods'_range_as_%_of_their_mean": 2.7}, {"r²SCAN_wavenumber_cm⁻¹": 608, "degeneracy": 1, "lies": "17% above the host's phonon bands", "shares_of_its_kinetic_energy": {"C#1": 0.81, "Si#4": 0.09, "Si#3": 0.03, "Si#2": 0.03}, "moves_for_a_longest_of_1": {"C#1": "0.38 0.80 -0.47", "Si#2": "0.03 -0.10 0.08", "Si#3": "-0.07 -0.11 0.00", "Si#4": "-0.10 -0.15 0.12", "Si#5": "-0.05 -0.06 0.04"}, "changes_of_bonds_with_those_moves": {"C#1–Si#3": -0.54, "C#1–Si#2": -0.63, "C#1–Si#4": 1.17}, "direction_of_C#1's_move": "18° from a ⟨111⟩ direction", "isotopes_in_r²SCAN": [{"change": "¹³C in place of ¹²C at C#1", "wavenumber_cm⁻¹": 588, "shift_cm⁻¹": -19.1}, {"change": "³⁰Si in place of ²⁸Si at Si#4", "wavenumber_cm⁻¹": 606, "shift_cm⁻¹": -1.8}], "by_method_with_64_sites_and_one_k_point_cm⁻¹": {"r²SCAN": 579, "HSE06": 594, "PBEsol": 583, "RPBE": 591}, "methods'_range_as_%_of_their_mean": 2.6}, {"r²SCAN_wavenumber_cm⁻¹": 595, "degeneracy": 1, "lies": "15% above the host's phonon bands", "shares_of_its_kinetic_energy": {"C#1": 0.79, "Si#5": 0.08, "Si#2": 0.04, "Si#4": 0.03, "Si#3": 0.03}, "moves_for_a_longest_of_1": {"C#1": "-0.71 0.57 0.41", "Si#2": "0.11 -0.10 -0.01", "Si#3": "0.06 -0.08 -0.06", "Si#4": "0.10 -0.04 -0.07", "Si#5": "0.13 -0.12 -0.11"}, "changes_of_bonds_with_those_moves": {"C#1–Si#3": -0.2, "C#1–Si#2": -0.61, "C#1–Si#4": -0.39, "C#1–Si#5": 1.17}, "direction_of_C#1's_move": "12° from a ⟨111⟩ direction", "isotopes_in_r²SCAN": [{"change": "¹³C in place of ¹²C at C#1", "wavenumber_cm⁻¹": 577, "shift_cm⁻¹": -18.3}], "by_method_with_64_sites_and_one_k_point_cm⁻¹": {"r²SCAN": 595, "HSE06": 614, "PBEsol": 601, "RPBE": 585}, "methods'_range_as_%_of_their_mean": 4.9}], "light_atoms_in_r²SCAN": [{"atom": "C#1", "neighbours_Å": {"Si#3": 1.998, "Si#2": 1.999, "Si#4": 2.001, "Si#5": 2.019}, "principal_axes": [{"axis": "0.51 0.07 0.86", "force_constant_eV/Å²": 14.3, "own_wavenumber_cm⁻¹": 569, "quartiles_cm⁻¹": [610, 610, 610]}, {"axis": "0.49 0.79 -0.36", "force_constant_eV/Å²": 13.9, "own_wavenumber_cm⁻¹": 562, "quartiles_cm⁻¹": [610, 610, 610]}, {"axis": "0.70 -0.60 -0.37", "force_constant_eV/Å²": 13.3, "own_wavenumber_cm⁻¹": 549, "quartiles_cm⁻¹": [600, 600, 600]}]}], "bonds_by_method_with_64_sites_and_one_k_point_Å": {"mean from C#1 to Si#3, Si#2, Si#4 and Si#5": {"r²SCAN": 2.015, "HSE06": 2.011, "PBEsol": 1.998, "RPBE": 2.009}}, "host_crystal": {"primitive_cell_Å": ["0.0000 2.7221 -2.7221", "-2.7221 -2.7221 0.0000", "0.0000 2.7221 2.7221"], "supercell_matrices": {"216 sites": [[-3, -6, -3], [-3, 0, 3], [-3, 0, -3]], "64 sites": [[-2, -4, -2], [-2, 0, 2], [-2, 0, -2]]}}, "run_times": ["r²SCAN relaxation, force constants and local modes, in VASP, in the main cell (217 atoms): 8,334 s on 32 vCPUs (AMD EPYC).", "r²SCAN relaxation and displacements, in VASP, in the small cell (65 atoms): 711 s on 16 vCPUs (Intel Xeon).", "HSE06 relaxation and displacements, in VASP, in the small cell (65 atoms): 1,059 s on 16 vCPUs (AMD EPYC).", "PBEsol relaxation and displacements, in VASP, in the small cell (65 atoms): 353 s on 16 vCPUs (AMD EPYC).", "RPBE relaxation and displacements, in VASP, in the small cell (65 atoms): 3,247 s on 16 vCPUs (AMD EPYC).", "r²SCAN single point at another spin, in VASP, in the small cell (65 atoms): 146 s on 16 vCPUs (AMD EPYC)."]}